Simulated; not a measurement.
{"film": "amorphous InGaZnO₄ of low density (4.75 g/cm³)", "defect": "one F in place of an O", "series": "F atoms in place of O in amorphous InGaZnO₄ of low density (4.75 g/cm³), from site to site", "method": "Plane-wave PAW DFT in our DFT code, at the one k-point (¼, ¼, ¼) and at the film's own fixed lattice. r²SCAN found the structures, with the middle of a smooth cutoff at 330 eV in the searches and then at 540 eV. HSE06, DD-PBE0 and HISS are single points at those structures, at 510 eV. DD-PBE0 has 1/ε∞ = 0.337 of exact exchange, by the film's calculated ε∞, and HISS is a double range-separated hybrid. An even number of electrons was relaxed without spin, and then tested for a lower magnetic state in r²SCAN, but not in the hybrids. \"HSE06, relaxed\" is no single point, but has each structure converged again in HSE06. At each charge DFT relaxed starting structures about the site. Where a first round of those gave a form of the wanted sort, with an even number of electrons, a learned potential proposed more. The lowest form of that sort was taken, which needn't be the lowest in the cell. Where hops were searched, it then settled, step by step, into any lower minimum that it reaches with its charge kept, either over less than 0.2 eV or, if that minimum is no hop away, by a way no higher than its lowest hop. The film wasn't annealed about it. At +1 it's the ion F⁻ at the chosen O's site, or within 2.5 Å of it. At −1, r²SCAN searched for a form that traps two further electrons on metals, of which one lies within 4.2 Å of that site or of the ion. Where there is none, or the level (+1/−1) lies over the conduction edge, it's a shallow donor as far as this search shows, and any such trap is at most metastable. Its starts had the ion at or beside its site, so that form and level are for an ion that has had no time to diffuse away. Parting into a neutral vacancy and a distant ion is often lower, and is estimated apart, where both were calculated. That adds the vacancy's formation energy to that of the added ion that is its cell's lowest in r²SCAN, with no interaction or barrier. Charge 0 wasn't searched, since all three traps of one electron that we tested gave it to the band in a larger cell. A hop moves the defect by over 1.5 Å, or changes which anions are bonded to each other. It keeps its charge all the way, and in r²SCAN has a barrier back of at least 0.15 eV. Ways on which the charge leaves for a band weren't aimed at, and don't count. A move of under 2.5 Å counts only if the ion both loses a metal and gains one. Changing places with an O was hardly searched. A hop may only cross the void that it's in, and leaving that can take several times as much, so the lowest doesn't show how mobile it is. Its hops were aimed at places between the film's atoms. Most leave its own site vacant, though an O may move in. Those by way of a second vacancy, which may be far lower, weren't searched. A hop's barrier is r²SCAN's highest saddle over the start, with no zero-point energy or correction for images. Where it has several, those within 0.1 eV of that one were tested too, and some lower ones, as where its prefactor is large. Its rate adds the waiting time over any of them that lengthens the wait by a quarter or more in some method. An untested one may still be the slowest. A rate is along that one way, and counts no time in any minimum but the start. A hop's end may fall further. A single hop may be undone, so these aren't the activation energies of diffusion. Climbing-image nudged elastic bands (NEBs) ran towards the likeliest neighbouring minima. A saddle was sought at each hump, and any that converged was relaxed down both sides, until saddles, or NEBs with no hump, joined the two ends, or a few rounds had run. The lowest hops found are given, with each sort of end in turn. Rates are from harmonic transition-state theory with quantum modes and no thermal expansion, times Skodje and Truhlar's tunnelling factor for a parabolic barrier. A prefactor is one saddle's rate divided by exp(−barrier/kT), so it includes the zero-point energy, which the barrier leaves out. Every method's rate has r²SCAN's prefactor, in which any other mode within 15 cm⁻¹ of zero counts as 15. The modes are the whole cell's, at the lower cutoff. Structures and charges are r²SCAN's. A way that was still unjoined after a few rounds of NEBs was dropped, unless those put it under every joined hop, in which case more were run. In, Ga and Zn count as bonded to O, F or N within 2.65, 2.35 and 2.5 Å, and to Cl within 0.35 more. Two anions are bonded within 2.1 Å, or 2.3 with Cl. A metal's count of O leaves out an added O₂. Its bond to O is broken or made if it passes that length by 0.15 Å on both sides.", "film's_making": "The film is modelled by 8 cubic, periodic and stoichiometric cells of 168 atoms, with no surface and no hydrogen of their own. A learned potential cooled each from a melt, at 10 K/ps from 1,900 to 700 K, in a swollen box that it then released, which left it less dense, with wider voids. r²SCAN relaxed the cells to zero pressure, though a cube keeps a shear stress of about 1 GPa, and aged them: it put a vacancy (neutral, and +2) or a proton at each O, or a hydride beside each metal atom, relaxed, undid that and relaxed again, and kept any form that was over 0.04 eV lower with no O–O or metal–metal bond. A wider search can still find lower ones. A sputtered or ALD film isn't made so, and its structure may differ.", "known_errors": "At 14 sites of seven such defects in two compositions, r²SCAN's search was repeated with about twice the starts and paths. Two, of F and Cl in an O's place, found lower starts and hadn't ended. Of the others' 14 lowest barriers, eight stayed within 0.05 eV, and six fell, by 3 to 23%, so a lower hop is often missed. Converged again in cells four times as large, in r²SCAN at the lower cutoff, 13 barriers moved by 0.06 eV (root mean square; 4% of their mean), and one of them by about 20%. Another, which moves 26 atoms, didn't converge there. At the same structures, 94 r²SCAN barriers, none of them O₂'s, differed in VASP by 0.05 eV (root mean square; 4% of their mean), and the oxide ion's by 9%. Against the RPA at the same structures, 131 barriers of F, Cl, N₂ and the oxide ion differed by 8% in r²SCAN, 4% in HSE06, 5% in DD-PBE0 and 14% in HISS (root mean squares, over their mean of 1.3 eV). These defects' prefactors weren't tested, and nor was the harmonic approximation.", "lab_check": "We know of no measured barrier or rate that is surely this defect's, so these values are unchecked.", "cell": {"atoms": "In24 Ga24 Zn24 O96", "side_Å": 13.92, "film's_density_g/cm³": 4.75}, "site": "cell 1, site 143 (In3), an O that was chosen at random, apart from its cell's others", "charges": [{"charge": "+1", "start": {"it_is": "a fluoride ion", "its_anions": [{"atom": "F", "its_metals_(and_how_many_O_each_has)": "In at 2.17 Å (4 O), In at 2.17 Å (4 O)", "Bader_charge_e": -0.79}]}, "search": "18 relaxations at neighbouring places, 5 NEBs and 6 saddles, some of which may be the same", "hops": [{"hop": "F moves to another place", "its_move_Å": 4.24, "its_metals": {"kept": "In", "lost": "In", "gained": "Zn"}, "from_its_site_at_the_start_and_the_end_Å": [0.4, 4.4], "an_O_ends_within_1_Å_of_where_it_was": false, "saddles_on_the_way": 1, "film's_change": {"furthest_move": "F by 4.24 Å", "move_over_0.5_Å": "1 F, 3 O, 2 In and 2 Zn", "bonds_broken": "2 In–O", "bonds_made": "1 In–O, 1 Ga–O and 2 Zn–O"}, "saddle": {"its_unstable_mode_moves_most": "In", "its_anions": [{"atom": "F", "its_metals_(and_how_many_O_each_has)": "In at 2.03 Å (3 O), Zn at 2.05 Å (4 O), Zn at 2.14 Å (4 O)", "Bader_charge_e": -0.77}], "moving_O's_metals": "In at 2.06 Å (3 O), In at 2.07 Å (5 O), In at 2.08 Å (5 O)", "atoms_within_3.5_Å_of_the_moving_O_xyz": "O 0.00 0.00 0.00; In -1.11 1.59 0.71; In -0.92 -1.80 0.45; In 1.98 -0.62 -0.02; O -2.25 -0.28 1.26; F 0.27 2.73 -0.24; O 1.08 -2.65 0.47; O 2.57 1.24 -0.83", "imaginary_wavenumber_cm⁻¹": 58}, "end": {"it_is": "a fluoride ion", "its_anions": [{"atom": "F", "its_metals_(and_how_many_O_each_has)": "Zn at 2.05 Å (4 O), In at 2.06 Å (4 O)", "Bader_charge_e": -0.78}]}, "end_over_the_start_eV": {"r²SCAN": 1.34, "HSE06": 1.6, "DD-PBE0": 1.72, "HISS": 1.92}, "barrier_eV": {"r²SCAN": 1.8, "HSE06": 2.1, "DD-PBE0": 2.16, "HISS": 2.31, "HSE06, relaxed": 1.98}, "barrier's_range_across_methods": {"eV": 0.51, "percent_of_their_mean": 25}, "zero-point_change_eV": -0.05, "rates": {"100 °C": {"prefactor_THz": 110.0, "log10_of_the_rate_per_second": {"r²SCAN": -10.3, "HSE06": -14.3, "DD-PBE0": -15.1, "HISS": -17.2, "HSE06, relaxed": -12.8}, "range_in_decades": 6.9}, "250 °C": {"prefactor_THz": 95.0, "log10_of_the_rate_per_second": {"r²SCAN": -3.4, "HSE06": -6.2, "DD-PBE0": -6.8, "HISS": -8.3, "HSE06, relaxed": -5.1}, "range_in_decades": 4.9}, "400 °C": {"prefactor_THz": 89.0, "log10_of_the_rate_per_second": {"r²SCAN": 0.5, "HSE06": -1.8, "DD-PBE0": -2.2, "HISS": -3.4, "HSE06, relaxed": -0.9}, "range_in_decades": 3.8}}, "notes": ["At the end, relaxing in HSE06 led to another structure, with a move of 0.5 Å, so that has no value."]}], "barriers_of_the_other_hops_that_were_found,_in_r²SCAN_at_the_lower_cutoff_eV": [2.14, 2.86]}], "note_on_the_runs": "A run of rough relaxations has up to four, with the time of all and the steps of the longest.", "run_times": ["rough r²SCAN relaxations of a search, in our DFT code, 5 runs (168 atoms): 485 to 1,477 s each on 4 vCPUs (AMD EPYC, Intel Xeon).", "rough r²SCAN bands, with their saddles and descents, in our DFT code, 5 runs (168 atoms): 858 to 5,854 s each on 4 vCPUs (AMD EPYC, Intel Xeon).", "r²SCAN saddle search and single point, in our DFT code (168 atoms): 445 s on 8 vCPUs (AMD EPYC 9755).", "single points in HSE06, DD-PBE0, HISS, with the search for lower states, in our DFT code, 2 runs (168 atoms): 43 to 55 s each on one H100.", "HSE06 saddle search and single point, in our DFT code (168 atoms): 67 s on one H100.", "r²SCAN relaxation and single point, in our DFT code (168 atoms): 262 s on 8 vCPUs (AMD EPYC 9755).", "HSE06 relaxation and single point, in our DFT code (168 atoms): 28 s on one H100.", "the whole cell's rough r²SCAN force constants, by finite differences, in our DFT code, 2 runs (168 atoms): 253 to 254 s each on one H100."]}